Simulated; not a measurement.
{"formula": "Sc2(SO3)3", "space_group": "P6_3/m", "property": "elastic stiffness", "method": {"name": "r²SCAN, from the stresses under strains of about 1% with the atoms relaxed, at 0 K", "program": "dft", "known_error": "In our tests of r²SCAN on semiconductors and insulators without moments, the bulk modulus was typically 6% from the measured one (167 crystals), and the shear modulus 4%, mostly too high (57)."}, "notes": ["The constants are the independent ones, in Voigt's notation, with x along a and y in the plane of a and b.", "The first three moduli are a polycrystal's, as Hill's means of Reuss's and Voigt's bounds, and they give the sound speeds and the Debye temperature. The hydrostatic bulk modulus is a single crystal's, in the limit of zero pressure. The minimum conductivity is Cahill's estimate of what vibrations alone would carry in the same solid fully disordered, at high temperature, and isn't the crystal's.", "An elastically stable crystal can still have unstable vibrations.", "The remaining notes are on the crystal's structure and ground state.", "The gap in r²SCAN is typically 20 to 30% too narrow, by our tests."], "caution": "Some of these results are doubtful; see the notes after them.", "structure": {"cell": {"a": 8.07, "c": 7.599}, "sites": [["Sc", "4f", "1/3", "2/3", 0.0425], ["S", "6h", 0.3162, 0.0345, 0.25], ["O", "6h", 0.1306, 0.4973, 0.25], ["O", "12i", 0.1516, 0.7259, 0.5903]], "relaxed_in": "r²SCAN", "starting_structure": "a guess, made by putting other elements into another crystal's structure, and relaxing or resizing it with learned potentials"}, "values": {"bulk_modulus_GPa": 17.9, "shear_modulus_GPa": 12.8, "young_modulus_GPa": 31.0, "poisson_ratio": 0.21, "elastically_stable": true, "elastic_constants_GPa": {"C11": 18.9, "C12": 10.0, "C13": 8.2, "C33": 104, "C44": 21.2}, "density_g_per_cm3": 2.56, "hydrostatic_bulk_modulus_GPa": 14.1, "bulk_modulus_bounds_GPa": [14.1, 21.7], "shear_modulus_bounds_GPa": [8.5, 17.1], "universal_anisotropy_index": 5.6, "bulk_over_shear_modulus": 1.4, "young_moduli_along_x_y_z_GPa": [13.5, 13.5, 99.7], "linear_compressibilities_along_x_y_z_per_TPa": [33.4, 33.4, 4.34], "longitudinal_sound_speed_km_per_s": 3.7, "transverse_sound_speed_km_per_s": 2.24, "mean_sound_speed_km_per_s": 2.47, "debye_temperature_K": 296, "minimum_lattice_thermal_conductivity_W_per_m_K": 0.74}, "ground_state": {"method": "r²SCAN", "program": "dft", "energy_above_hull_meV_per_atom": 107, "magnetic_order": "none"}, "notes_on_the_results": {"notes": ["The crystal is so anisotropic that its polycrystal's moduli are only a rough guide."]}, "run_times": {"this_property": ["r²SCAN relaxation in a fixed cell for the elastic constants, 5 runs (28 atoms, 4×4×4 k-mesh): from 11 s (3 steps) to 47 s (7 steps) on 16 vCPUs (AMD EPYC), summing to 2.0 min."]}}